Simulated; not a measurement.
{"series": "Core-level shifts of the host's atoms around an interstitial guest next to a vacancy of O in orthorhombic Si₂N₂O", "what_changes": "the guest and the charge, and with them at times the shape or the kind of site", "about": "These values are gathered from the members' own records, and the series may have further members that aren't given here. A pair of members is compared in the methods that have both. The methods disagree on it if two put it in opposite orders, each by more than any stated margin, and it's otherwise too close to tell if one is within that margin. Signs are counted likewise. A percentage is null where the mean size is within the margin. Agreement between methods doesn't show that they're right.", "quantities": [{"quantity": "the Si 2p shift of the defect's own Si, or else of the one whose bonds it changes most, or if our count of bonds finds none, of the one within 5.5 Å that has the largest initial-state shift, against its own site in the perfect crystal (or, if it's on none, the mean of the sites), in eV", "methods_and_checks": ["Each is a ΔSCF shift in VASP, with a whole core hole, on r²SCAN's structure in a cell of 160 sites, and is positive for a higher binding energy. A small v is a vacancy. This method missed its lab check: r²SCAN's shifts of hosts' atoms were a mean 56% off those measured for the same bonds at surfaces, at interfaces and in films, mostly too large at charged defects and too small at neutral ones, and its shifts of guests were 89% off. That of Si–H in silicon had the wrong sign, and no metal's line was checked. In our tests on a few gas molecules, the frozen core of this PAW file for Si made Si 2p shifts about 10% larger than all-electron ΔSCF's in PySCF with bonds to F or Cl, and about 20% with bonds to O."], "members": [{"member": "v_O–H_i(+1)", "note": "The Si is on or near a site of its own, 1.7 Å from the nearest part of the defect, and has 3 N at 1.69 Å and 1 H at 1.70 Å. The H fills the vacancy, so this is simply H on that site.", "r²SCAN": 0.81, "HSE06": 0.93, "PBEsol": 0.79}, {"member": "v_O–H_i(-1)", "note": "The Si is on or near a site of its own, 1.2 Å from the nearest part of the defect, and has 1 H at 1.55 Å, 3 N at 1.79 to 2.02 Å and 1 Si at 2.45 Å.", "r²SCAN": -1.93, "HSE06": -1.88, "PBEsol": -1.82}], "agreement": {"margin": 0.1, "all methods": {"on_each_member's_sign": {"agree": 2, "disagree": 0}, "on_each_pair's_order": {"agree": 1, "disagree": 0}}, "HSE06 against r²SCAN": {"on_each_member's_sign": {"agree": 2, "disagree": 0}, "on_each_pair's_order": {"agree": 1, "disagree": 0}, "mean_difference": 0.085, "mean_absolute_difference_as_percent_of_the_mean_size": 6.2, "mean_absolute_difference_in_changes_between_members_as_percent_of_their_mean_size": 2.6}, "PBEsol against r²SCAN": {"on_each_member's_sign": {"agree": 2, "disagree": 0}, "on_each_pair's_order": {"agree": 1, "disagree": 0}, "mean_difference": 0.045, "mean_absolute_difference_as_percent_of_the_mean_size": 4.7, "mean_absolute_difference_in_changes_between_members_as_percent_of_their_mean_size": 4.7}}}, {"quantity": "the N 1s shift of any N that is bonded to H, or else of the defect's own N, or else of the one whose bonds it changes most, or if our count of bonds finds none, of the one within 5.5 Å that has the largest initial-state shift, against its own site in the perfect crystal (or, if it's on none, the mean of the sites), in eV", "methods_and_checks": ["Each is a ΔSCF shift in VASP, with a whole core hole, on r²SCAN's structure in a cell of 160 sites, and is positive for a higher binding energy. A small v is a vacancy. This method missed its lab check: r²SCAN's shifts of hosts' atoms were a mean 56% off those measured for the same bonds at surfaces, at interfaces and in films, mostly too large at charged defects and too small at neutral ones, and its shifts of guests were 89% off. That of Si–H in silicon had the wrong sign, and no metal's line was checked."], "members": [{"member": "v_O–H_i(+1)", "note": "The N is on or near a site of its own, 2.6 Å from the nearest part of the defect, and has 3 Si at 1.69 to 1.75 Å. It was chosen for its initial-state shift. The H fills the vacancy, so this is simply H on that site.", "r²SCAN": 0.97, "HSE06": 0.98, "PBEsol": 0.93}, {"member": "v_O–H_i(-1)", "note": "The N is on or near a site of its own, 2.6 Å from the nearest part of the defect, and has 3 Si at 1.69 to 2.02 Å. It was chosen for its initial-state shift.", "r²SCAN": -1.65, "HSE06": -1.66, "PBEsol": -1.58}], "agreement": {"margin": 0.1, "all methods": {"on_each_member's_sign": {"agree": 2, "disagree": 0}, "on_each_pair's_order": {"agree": 1, "disagree": 0}}, "HSE06 against r²SCAN": {"on_each_member's_sign": {"agree": 2, "disagree": 0}, "on_each_pair's_order": {"agree": 1, "disagree": 0}, "mean_difference": 0.0, "mean_absolute_difference_as_percent_of_the_mean_size": 0.8, "mean_absolute_difference_in_changes_between_members_as_percent_of_their_mean_size": 0.8}, "PBEsol against r²SCAN": {"on_each_member's_sign": {"agree": 2, "disagree": 0}, "on_each_pair's_order": {"agree": 1, "disagree": 0}, "mean_difference": 0.015, "mean_absolute_difference_as_percent_of_the_mean_size": 4.2, "mean_absolute_difference_in_changes_between_members_as_percent_of_their_mean_size": 4.2}}}, {"quantity": "the O 1s shift of any O that is bonded to H, or else of the defect's own O, or else of the one whose bonds it changes most, or if our count of bonds finds none, of the one within 5.5 Å that has the largest initial-state shift, against its own site in the perfect crystal (or, if it's on none, the mean of the sites), in eV", "methods_and_checks": ["Each is a ΔSCF shift in VASP, with a whole core hole, on r²SCAN's structure in a cell of 160 sites, and is positive for a higher binding energy. A small v is a vacancy. This method missed its lab check: r²SCAN's shifts of hosts' atoms were a mean 56% off those measured for the same bonds at surfaces, at interfaces and in films, mostly too large at charged defects and too small at neutral ones, and its shifts of guests were 89% off. That of Si–H in silicon had the wrong sign, and no metal's line was checked."], "members": [{"member": "v_O–H_i(+1)", "note": "The O is on or near a site of its own, 3.2 Å from the nearest part of the defect, and has 2 Si at 1.62 Å. It was chosen for its initial-state shift. The H fills the vacancy, so this is simply H on that site.", "r²SCAN": 0.66, "HSE06": 0.67, "PBEsol": 0.65}, {"member": "v_O–H_i(-1)", "note": "The O is on or near a site of its own, 3.4 Å from the nearest part of the defect, and has 2 Si at 1.62 to 1.64 Å. It was chosen for its initial-state shift.", "r²SCAN": -0.73, "HSE06": -0.73, "PBEsol": -0.72}], "agreement": {"margin": 0.1, "all methods": {"on_each_member's_sign": {"agree": 2, "disagree": 0}, "on_each_pair's_order": {"agree": 1, "disagree": 0}}, "HSE06 against r²SCAN": {"on_each_member's_sign": {"agree": 2, "disagree": 0}, "on_each_pair's_order": {"agree": 1, "disagree": 0}, "mean_difference": 0.005, "mean_absolute_difference_as_percent_of_the_mean_size": 0.7, "mean_absolute_difference_in_changes_between_members_as_percent_of_their_mean_size": 0.7}, "PBEsol against r²SCAN": {"on_each_member's_sign": {"agree": 2, "disagree": 0}, "on_each_pair's_order": {"agree": 1, "disagree": 0}, "mean_difference": 0.0, "mean_absolute_difference_as_percent_of_the_mean_size": 1.4, "mean_absolute_difference_in_changes_between_members_as_percent_of_their_mean_size": 1.4}}}]}